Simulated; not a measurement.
{"formula": "HfMnNi6", "space_group": "P4/mmm", "property": "Bader charges", "method": {"name": "r²SCAN, with Bader's analysis of the density", "program": "our DFT code", "known_error": "In our tests on over 100 crystals, our DFT code's and VASP's mean charges of an element differed by 0.01 e in the median, and by about 0.3 e at most, in perchlorates, where our DFT code's match a calculation with all the electrons."}, "notes": ["Sites are numbered by element in the order of the structure's list, and are given only where an element's atoms differ by 0.05 e or more.", "A Bader charge is not an oxidation state: in a salt it's usually smaller, and in an alloy it also counts how the atoms share the space.", "Our own script averages the atoms' charges, and gives any maximum of the density on a bond between two like atoms of a non-metal or metalloid to those atoms.", "Electrons between the atoms, as in an electride, count as an atom's unless the density has a maximum there.", "The values leave out spin–orbit coupling.", "The remaining notes are on the crystal's structure and ground state.", "r²SCAN can give a metal moments that are too large, or that the real one lacks, and can choose the wrong order."], "values": {"mean_charges_e": {"Hf": 1.59, "Mn": 0.69, "Ni": -0.38}, "charges_of_unlike_sites_e": {"Ni1": -0.56, "Ni2": -0.21, "Ni3": -0.38}, "mean_basin_volumes_Å3": {"Hf": 11.8, "Mn": 10.3, "Ni": 12.3}}, "structure": {"cell": {"a": 3.638, "c": 7.227}, "sites": [["Hf", "1a", 0, 0, 0], ["Mn", "1b", 0, 0, 0.5], ["Ni", "1c", 0.5, 0.5, 0], ["Ni", "1d", 0.5, 0.5, 0.5], ["Ni", "4i", 0, 0.5, 0.2604]], "relaxed_in": "r²SCAN", "starting_structure": "a guess, made by putting other elements into a known structure and scaling its cell"}, "ground_state": {"method": "r²SCAN", "program": "our DFT code", "energy_above_hull_meV_per_atom": 42, "magnetic_order": "ferromagnetic"}, "run_times": {"this_property": ["Our DFT code, r²SCAN single point with Bader charges (8 atoms, 968 k-points, spin-polarised): 2.7 min on 4 vCPUs (Intel Xeon)."]}}